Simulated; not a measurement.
{"material": "P-4m2 AlInP₂(100) [zincblende (110)] on P-3m1 CaMg₂Bi₂(0001)", "family": "junctions of semiconductors and insulators", "design": {"substrate": "CaMg2Bi2", "film": "AlInP2", "fit": 1}, "method": "One abrupt interface between two stoichiometric slabs in vacuum, at 0 K, with the film strained to the substrate. Indices are on the axes of each space group's standard setting. Each crystal was relaxed beforehand in r²SCAN+rVV10 in VASP. The learned potential PET-MAD ranked its faces and endings, and with D3 chose the arrangement, and but for magnetic metals and some other magnets set the film's thinning and inner displacements and each slab's far face, which DFT holds as they are. r²SCAN+rVV10 in our DFT code (PAW, 480 eV, dipole correction) relaxed up to 6 Å on each side of the interface, and the same atoms of each slab alone, for up to three pairs of endings. The values are those of the pair with the highest work of separation less the cost of its two cuts, which is the potential's less what the bare slabs gain in DFT. Band edges are those of the unstrained bulk crystals in HSE06, plus any spin–orbit shift, lined up by the atoms' potentials in each slab's middle, and followed to the interface along any field there. The spin–orbit shifts of CaMg₂Bi₂ are HSE06's own, on that build. They're how far the whole zone's edges move, against the mean potential, when the coupling is turned on. The spin–orbit shifts of AlInP₂ are from r²SCAN in VASP.", "check_against_measurements": {"summary": "The valence offsets were compared with published measurements on 103 pairs, whatever face was measured, and the conduction offsets on 40, many of them derived from measured gaps. They were 0.91 and 0.93 eV off (root mean square). Half of the valence offsets were within 0.38 eV, but 19 missed by over 1 eV, and the worst by 3.9 eV. Sorted afterwards, those with a face that is said to be made neutral by a partly filled plane, or with a warning of a field, did no better than predicting no change, and those with a gap of over 6 eV were about 1.2 eV off. The work and the dipole are unchecked. About a fifth of the library was added after this comparison: most of its magnets, ordered alloys and semimetals, every crystal of over 24 atoms, and those with Pr, Nd or a noble gas.", "properties": {"valence offset": {"bar": "missed, with a mean error in a change of 0.92 eV, against a bar of 0.35 and 1.76 for predicting no change", "least_change_taken_as_resolved": "0.95 eV"}, "conduction offset": {"bar": "missed, with a mean error in a change of 0.70 eV, against a bar of 0.35 and 1.42 for predicting no change", "least_change_taken_as_resolved": "0.95 eV"}}}, "warnings": ["Under this face, AlInP₂'s ordered cell has planes with unlike shares of In and Al, where a random alloy's are alike. So its bare levels and the values belong to this ordering and ending, and needn't be the alloy's.", "AlInP₂ is a small ordered cell, which stands for a crystal whose mixed atoms are usually disordered. Its gap and band edges may differ from a random one's by a few tenths of an eV.", "Nothing tests how far the two crystals would react in time, or whether this interface could be grown. Other faces, endings or oxygen contents can give very different values."], "caution": "Some of these results are doubtful; see the notes after them.", "substrate": {"formula": "CaMg2Bi2", "space_group": "P-3m1", "lattice_lengths_A": [4.734, 4.734, 7.651], "face": "(0001)", "cells_in_the_ending": 1, "outer_planes_before_relaxing": "Mg, Bi at 1.0 Å, Ca at 2.8 Å", "on_the_relaxed_bare_face": "each element's outermost atom lies at a depth of 0.0 Å for Mg, 0.6 Å for Bi and 2.6 Å for Ca", "hse06_gap_eV": 0.5, "r2scan_rvv10_gap_without_spin_orbit_coupling_eV": 1.05, "spin_orbit_coupling_included": true, "bare_ionisation_energy_eV": 3.22, "bare_electron_affinity_eV": 2.72}, "film": {"formula": "AlInP2", "space_group": "P-4m2", "lattice_lengths_A": [4.0, 4.0, 5.688], "face": "(100)", "cells_in_the_ending": 1, "outer_planes_before_relaxing": "InP, AlP at 2.0 Å", "on_the_relaxed_bare_face": "each element's outermost atom lies at a depth of 0.0 Å for P, 0.6 Å for In and 2.0 Å for Al", "note": "The lattice lengths are the unstrained crystal's, and the bare levels the strained film's.", "hse06_gap_eV": 2.19, "r2scan_rvv10_gap_without_spin_orbit_coupling_eV": 1.84, "spin_orbit_coupling_included": true, "bare_ionisation_energy_eV": 5.92, "bare_electron_affinity_eV": 3.73}, "fit": "4 cells of AlInP₂(100) on 5 of CaMg₂Bi₂(0001), with [010] along [1-100], in 97.0 Å² and 155 atoms; the film is strained by +4.0% and +2.5% in the plane and −2.0% along its normal", "values": {"valence_offset_eV": -1.47, "conduction_offset_eV": 0.22, "work_of_separation_J_per_m2": 0.92, "shortest_distance_across_A": 2.46, "interface_dipole_eV": 1.23, "alignment": "straddling (type I), with the lower conduction edge in CaMg₂Bi₂ and the higher valence edge in CaMg₂Bi₂"}, "standard_errors": {}, "definitions": {"valence_offset_eV": "The film's valence edge less the substrate's.", "conduction_offset_eV": "The film's conduction edge less the substrate's.", "work_of_separation_J_per_m2": "The energy to part the interface into two relaxed slabs, with the film still strained.", "shortest_distance_across_A": "The shortest distance between an atom of the substrate and one of the film.", "interface_dipole_eV": "How far joining raises the film's levels against the substrate's, from where a common vacuum level puts them."}, "search": ["the learned potential PET-MAD, with D3's dispersion, relaxed 32 placings of 2 pairs of endings, and has a work of separation of 0.97 J/m² for this one", "CaMg₂Bi₂ ends, before relaxing and in one cell of its face, in Mg, Bi at 1.0 Å, Ca at 2.8 Å", "AlInP₂ ends, before relaxing and in one cell of its face, in InP, AlP at 2.0 Å", "AlInP₂'s indices are on its ordered cell's axes, and its (100) is the (110) face of its parent zincblende"], "other_endings": ["in the same DFT with AlInP₂ ending in AlP, InP at 2.0 Å, which ranks 0.04 J/m² behind: valence offset −1.71 eV, conduction offset −0.03 eV, dipole +1.13 eV and work of separation 0.88 J/m², with a bare ionisation energy of 6.07 eV for AlInP₂ and P–Mg nearest across (its joined cell's furthest atom, of Mg, moved 0.87 Å)"], "bonding": "shortest distance across 2.46 Å (P–Mg, the film's atom first); contacts within 1.17 times their covalent radii and 0.7 Å of both atoms' shortest: P–Mg 5.2 per nm² at 2.46–2.72 Å, In–Bi 4.1 per nm² at 3.03–3.31 Å, In–Mg 1.0 per nm² at 3.04 Å", "structure": {"cell_A": [[0.0, 8.2, 0.0], [-11.835, -4.1, 0.0], [0.0, 0.0, 53.76]], "symbols": "Mg Bi Ca Bi Mg Mg Bi Ca Bi Mg Mg Bi Ca Bi Mg Mg Bi Ca Bi Mg Mg Bi Ca Bi Mg Mg Bi Ca Bi Mg Mg Bi Ca Bi Mg Mg Bi Ca Bi Mg Mg Bi Ca Bi Mg Mg Bi Ca Bi Mg Mg Bi Ca Bi Mg Mg Bi Ca Bi Mg Mg Bi Ca Bi Mg Mg Bi Ca Bi Mg Mg Bi Ca Bi Mg Al P In P Al P In P Al P In P Al P In P Al P In P Al P In P Al P In P Al P In P Al P In P Al P In P Al P In P Al P In P Al P In P Al P In P Al P In P Al P In P Al P In P Al P In P Al P In P Al P In P", "substrate_atoms": 75, "positions_from_the_learned_potential_A": [[-7.1, 1.37, 6.54], [-9.47, 2.74, 7.16], [-9.46, 0.0, 9.13], [-7.1, 1.37, 10.99], [-9.47, 2.73, 11.98], [-7.1, 1.37, 13.95], [-9.47, 2.73, 14.95], [-9.47, -0.0, 16.79], [-7.1, 1.37, 18.64], [-9.47, 2.73, 19.63], [-7.1, 1.37, 21.6], [-9.48, 2.74, 22.57], [-9.51, -0.09, 24.38], [-7.2, 1.35, 25.84], [-8.26, 3.05, 27.79], [-2.37, 1.37, 6.54], [-4.73, 2.74, 7.16], [-4.73, 0.0, 9.13], [-2.37, 1.37, 10.99], [-4.73, 2.73, 11.98], [-2.37, 1.37, 13.95], [-4.73, 2.73, 14.95], [-4.73, -0.0, 16.79], [-2.37, 1.37, 18.64], [-4.73, 2.73, 19.63], [-2.37, 1.37, 21.6], [-4.72, 2.76, 22.6], [-4.71, 0.03, 24.42], [-2.73, 1.31, 26.63], [-5.11, 2.89, 26.98], [-4.74, 5.47, 6.54], [-7.1, -1.36, 7.16], [-7.1, 4.1, 9.13], [-4.73, 5.47, 10.99], [-7.1, -1.37, 11.98], [-4.73, 5.47, 13.95], [-7.1, -1.37, 14.95], [-7.1, 4.1, 16.79], [-4.73, 5.47, 18.64], [-7.1, -1.37, 19.63], [-4.73, 5.47, 21.6], [-7.1, -1.37, 22.59], [-7.16, 4.15, 24.4], [-4.54, 5.62, 26.41], [-7.13, -1.16, 27.22], [-9.47, -2.73, 6.54], [-11.83, -1.36, 7.16], [-11.83, 4.1, 9.13], [-9.47, -2.73, 10.99], [-11.84, -1.37, 11.98], [-9.47, -2.73, 13.95], [-11.84, -1.37, 14.95], [0.0, 0.0, 16.79], [-9.47, -2.73, 18.64], [-11.84, -1.37, 19.63], [-9.47, -2.73, 21.6], [-0.03, 2.71, 22.63], [-11.77, 4.07, 24.52], [-9.54, -2.78, 26.64], [-0.37, 2.88, 27.19], [-0.0, 5.47, 6.54], [-2.37, 6.84, 7.16], [-2.36, 4.1, 9.13], [-11.84, 1.37, 10.99], [-2.37, 6.83, 11.98], [-11.84, 1.37, 13.95], [-2.37, 6.83, 14.95], [-2.37, 4.1, 16.79], [-11.84, 1.37, 18.64], [-2.37, 6.83, 19.63], [-11.84, 1.37, 21.6], [-2.35, 6.83, 22.63], [-2.34, 4.13, 24.56], [-11.45, 1.41, 26.32], [-1.9, 6.85, 27.47], [-8.05, 3.25, 46.58], [-9.08, -2.9, 47.22], [-10.64, -2.9, 45.18], [-6.28, 3.25, 45.04], [-7.7, 3.25, 43.1], [-9.03, -2.9, 43.15], [-10.64, -2.9, 41.16], [-6.3, 3.25, 41.16], [-7.68, 3.24, 39.2], [-9.0, -2.91, 39.2], [-10.64, -2.9, 37.24], [-6.3, 3.25, 37.24], [-7.68, 3.24, 35.28], [-9.0, -2.91, 35.28], [-10.61, -2.91, 33.29], [-6.28, 3.24, 33.35], [-7.61, 3.21, 31.38], [-8.91, -2.93, 31.32], [-10.65, -2.99, 29.46], [-6.22, 3.21, 29.43], [-2.14, 3.25, 46.58], [-3.16, 5.3, 47.22], [-4.72, 5.3, 45.18], [-0.36, 3.25, 45.04], [-1.78, 3.25, 43.1], [-3.11, 5.3, 43.15], [-4.73, 5.3, 41.16], [-0.38, 3.25, 41.16], [-1.76, 3.24, 39.2], [-3.08, 5.29, 39.2], [-4.73, 5.3, 37.24], [-0.38, 3.25, 37.24], [-1.76, 3.24, 35.28], [-3.08, 5.29, 35.28], [-4.72, 5.29, 33.29], [-0.34, 3.25, 33.37], [-1.75, 3.23, 31.46], [-3.06, 5.28, 31.32], [-4.78, 5.35, 29.41], [-0.3, 3.17, 29.65], [-8.05, -0.85, 46.58], [-9.08, 1.2, 47.22], [-10.64, 1.2, 45.18], [-6.28, -0.85, 45.04], [-7.7, -0.85, 43.1], [-9.03, 1.2, 43.15], [-10.64, 1.2, 41.16], [-6.3, -0.85, 41.16], [-7.68, -0.86, 39.2], [-9.0, 1.19, 39.2], [-10.64, 1.2, 37.24], [-6.3, -0.85, 37.24], [-7.68, -0.86, 35.28], [-9.0, 1.19, 35.28], [-10.6, 1.2, 33.27], [-6.31, -0.86, 33.34], [-7.67, -0.82, 31.37], [-9.0, 1.22, 31.21], [-10.89, 1.22, 29.37], [-6.24, -0.79, 29.53], [-2.14, 7.35, 46.58], [-3.16, 1.2, 47.22], [-4.72, 1.2, 45.18], [-0.36, 7.35, 45.04], [-1.78, 7.35, 43.1], [-3.11, 1.2, 43.15], [-4.73, 1.2, 41.16], [-0.38, 7.35, 41.16], [-1.76, 7.34, 39.2], [-3.08, 1.19, 39.2], [-4.73, 1.2, 37.24], [-0.38, 7.35, 37.24], [-1.76, 7.34, 35.28], [-3.08, 1.19, 35.28], [-4.74, 1.18, 33.33], [-0.34, 7.34, 33.38], [-1.76, 7.35, 31.49], [-3.05, 1.2, 31.42], [-4.56, 1.12, 29.4], [-0.5, 7.38, 29.55]], "relaxed_positions_A": [[-7.1, 1.37, 6.54], [-9.47, 2.74, 7.16], [-9.46, 0.0, 9.13], [-7.1, 1.37, 10.99], [-9.47, 2.73, 11.98], [-7.1, 1.37, 13.95], [-9.47, 2.73, 14.95], [-9.47, 0.0, 16.79], [-7.1, 1.37, 18.64], [-9.47, 2.73, 19.63], [-7.1, 1.37, 21.6], [-9.48, 2.74, 22.56], [-9.5, -0.09, 24.37], [-7.2, 1.36, 25.84], [-8.28, 3.03, 27.8], [-2.37, 1.37, 6.54], [-4.73, 2.74, 7.16], [-4.73, 0.0, 9.13], [-2.37, 1.37, 10.99], [-4.73, 2.73, 11.98], [-2.37, 1.37, 13.95], [-4.73, 2.73, 14.95], [-4.73, 0.0, 16.79], [-2.37, 1.37, 18.64], [-4.73, 2.73, 19.63], [-2.37, 1.37, 21.6], [-4.72, 2.76, 22.6], [-4.72, 0.03, 24.42], [-2.74, 1.31, 26.63], [-5.12, 2.88, 26.97], [-4.74, 5.47, 6.54], [-7.1, -1.36, 7.16], [-7.1, 4.1, 9.13], [-4.73, 5.47, 10.99], [-7.1, -1.37, 11.98], [-4.73, 5.47, 13.95], [-7.1, -1.37, 14.95], [-7.1, 4.1, 16.79], [-4.73, 5.47, 18.64], [-7.1, -1.37, 19.63], [-4.73, 5.47, 21.6], [-7.09, -1.38, 22.59], [-7.17, 4.13, 24.38], [-4.54, 5.61, 26.4], [-7.12, -1.14, 27.22], [-9.47, -2.73, 6.54], [-11.83, -1.36, 7.16], [-11.83, 4.1, 9.13], [-9.47, -2.73, 10.99], [-11.84, -1.37, 11.98], [-9.47, -2.73, 13.95], [-11.84, -1.37, 14.95], [0.0, 0.0, 16.79], [-9.47, -2.73, 18.64], [-11.84, -1.37, 19.63], [-9.47, -2.73, 21.6], [-0.03, 2.71, 22.64], [-11.76, 4.07, 24.51], [-9.53, -2.78, 26.64], [-0.39, 2.88, 27.2], [-0.0, 5.47, 6.54], [-2.37, 6.84, 7.16], [-2.36, 4.1, 9.13], [-11.84, 1.37, 10.99], [-2.37, 6.83, 11.98], [-11.84, 1.37, 13.95], [-2.37, 6.83, 14.95], [-2.37, 4.1, 16.79], [-11.84, 1.37, 18.64], [-2.37, 6.83, 19.63], [-11.84, 1.37, 21.6], [-2.35, 6.83, 22.64], [-2.36, 4.11, 24.54], [-11.46, 1.41, 26.3], [-1.91, 6.85, 27.47], [-8.05, 3.26, 46.6], [-9.08, -2.89, 47.23], [-10.64, -2.89, 45.2], [-6.27, 3.26, 45.06], [-7.7, 3.26, 43.11], [-9.02, -2.89, 43.16], [-10.64, -2.9, 41.18], [-6.3, 3.26, 41.18], [-7.68, 3.25, 39.22], [-9.0, -2.91, 39.22], [-10.64, -2.9, 37.26], [-6.3, 3.26, 37.26], [-7.68, 3.25, 35.3], [-9.0, -2.91, 35.3], [-10.6, -2.9, 33.29], [-6.27, 3.24, 33.37], [-7.6, 3.21, 31.39], [-8.9, -2.94, 31.32], [-10.65, -2.97, 29.46], [-6.22, 3.2, 29.43], [-2.13, 3.26, 46.6], [-3.16, 5.31, 47.23], [-4.72, 5.31, 45.2], [-0.36, 3.26, 45.06], [-1.78, 3.26, 43.11], [-3.11, 5.31, 43.16], [-4.72, 5.3, 41.18], [-0.38, 3.26, 41.18], [-1.76, 3.25, 39.22], [-3.08, 5.29, 39.22], [-4.72, 5.3, 37.26], [-0.38, 3.26, 37.26], [-1.76, 3.25, 35.3], [-3.08, 5.29, 35.3], [-4.71, 5.3, 33.3], [-0.34, 3.25, 33.38], [-1.74, 3.23, 31.46], [-3.05, 5.29, 31.32], [-4.79, 5.34, 29.41], [-0.3, 3.18, 29.64], [-8.05, -0.84, 46.6], [-9.08, 1.21, 47.23], [-10.64, 1.21, 45.2], [-6.27, -0.84, 45.06], [-7.7, -0.84, 43.11], [-9.02, 1.21, 43.16], [-10.64, 1.2, 41.18], [-6.3, -0.84, 41.18], [-7.68, -0.85, 39.22], [-9.0, 1.19, 39.22], [-10.64, 1.2, 37.26], [-6.3, -0.84, 37.26], [-7.68, -0.85, 35.3], [-9.0, 1.19, 35.3], [-10.6, 1.2, 33.27], [-6.3, -0.86, 33.35], [-7.66, -0.81, 31.38], [-9.0, 1.23, 31.22], [-10.87, 1.23, 29.35], [-6.23, -0.79, 29.53], [-2.13, 7.36, 46.6], [-3.16, 1.21, 47.23], [-4.72, 1.21, 45.2], [-0.36, 7.36, 45.06], [-1.78, 7.36, 43.11], [-3.11, 1.21, 43.16], [-4.72, 1.2, 41.18], [-0.38, 7.35, 41.18], [-1.76, 7.35, 39.22], [-3.08, 1.19, 39.22], [-4.72, 1.2, 37.26], [-0.38, 7.35, 37.26], [-1.76, 7.35, 35.3], [-3.08, 1.19, 35.3], [-4.74, 1.19, 33.34], [-0.34, 7.34, 33.39], [-1.75, 7.35, 31.48], [-3.05, 1.2, 31.43], [-4.55, 1.13, 29.39], [-0.49, 7.39, 29.54]], "largest_force_eV_per_A": 0.017}, "notes_on_the_results": {"warnings": ["The joined cell has rearranged, moving an atom of Mg in CaMg₂Bi₂ by 1.3 Å, and another search could end elsewhere.", "The comparison with measurements had no search of the whole zone, and took every spin–orbit shift from r²SCAN, so it doesn't test how the edges of CaMg₂Bi₂ are found here."]}, "run_times": ["structure search with the learned potential PET-MAD and D3 (155 atoms): 257 s on 16 vCPUs (AMD EPYC).", "r²SCAN+rVV10 potentials and edges of a bulk crystal in our DFT code, 2 runs (4 to 5 atoms): 5 s each on 16 vCPUs (AMD EPYC).", "HSE06 band edges of a bulk crystal in our DFT code, 2 runs (4 to 5 atoms): 7 to 15 s each on 16 vCPUs (AMD EPYC).", "r²SCAN+rVV10 relaxation of a slab in our DFT code, 5 runs (75 to 155 atoms): 52 to 224 s each on 16 vCPUs (AMD EPYC, Intel Xeon).", "r²SCAN+rVV10 single point of a slab in our DFT code, 5 runs (75 to 155 atoms): 36 to 250 s each on 16 vCPUs (AMD EPYC).", "HSE06 band edges of CaMg₂Bi₂, at listed points and over the zone, in our DFT code (5 atoms): 13 s on 16 vCPUs (AMD EPYC).", "HSE06 band edges of CaMg₂Bi₂ over the zone, without and with spin–orbit coupling, each started from r²SCAN, in our DFT code (5 atoms): 109 s on 16 vCPUs (Intel Xeon).", "HSE06 band edges of AlInP₂, at listed points and over the zone, in our DFT code (4 atoms): 9 s on 16 vCPUs (AMD EPYC)."]}